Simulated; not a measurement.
{"material": "Fm-3m Co₂MnSi(110) on Cc Ga₂Se₃(010)", "family": "metals on semiconductors and insulators", "design": {"substrate": "Ga2Se3", "film": "Co2MnSi", "fit": 1}, "method": "One abrupt interface between two stoichiometric slabs in vacuum, at 0 K, with the film strained to the substrate. Indices are on the axes of each space group's standard setting. Each crystal was relaxed beforehand in r²SCAN+rVV10 in VASP. The learned potential PET-MAD ranked its faces and endings, and with D3 chose the arrangement, and but for magnetic metals and some other magnets set the film's thinning and inner displacements and each slab's far face, which DFT holds as they are. r²SCAN+rVV10 in our DFT code (PAW, 480 eV, dipole correction) relaxed up to 6 Å on each side of the interface, and the same atoms of each slab alone, for up to three pairs of endings. The values are those of the pair with the highest work of separation less the cost of its two cuts, which is the potential's less what the bare slabs gain in DFT. Band edges are those of the unstrained bulk crystals in HSE06, plus any spin–orbit shift from r²SCAN in VASP, lined up by the atoms' potentials in each slab's middle, and followed to the interface along any field there.", "check_against_measurements": {"summary": "The barriers were compared with published measurements on 249 pairs, whatever face was measured and with a pair's two barriers related by its measured gap, and were 0.45 eV off for electrons and 0.53 for holes (root mean square), with the largest misses on wide gaps. Their differences between two substrates under one metal beat predicting none, though for electrons only narrowly without the gaps of over 5 eV, but those between two metals on one substrate didn't: they were 0.44 eV off against 0.38, though 70% of those measured at 0.2 eV or more had the right sign. The works were compared with those of 62 pairs, mostly from liquid drops on ceramics or glass and then raised by 28% (the median by which the solid metals' calculated surface energies exceed their liquids' measured surface tensions), and were 0.76 J/m² too high on average, most of all on nitrides, SiC and diamond, and their differences were worse than predicting none (1.04 against 0.54 J/m²). The dipole is unchecked. Where two metals' barriers were calculated to differ by 0.65 eV or more, the measured difference was typically a third of that, so a ranking of metals is the calculation's, and may not hold in real contacts. The 25 electron barriers that were calculated at 0.6 eV or less, with 1.5 eV or more for holes, were 0.5 eV too low on average. About a fifth of the library was added after this comparison: most of its magnets, ordered alloys and semimetals, every crystal of over 24 atoms, and those with Pr, Nd or a noble gas. Eleven electron barriers with those metals, seven of them Cr's, were then 0.77 eV off, or 0.43 without Cr on BN, which was 2.2 eV too low. Three more were stopped unfinished.", "properties": {"electron barrier": {"bar": "missed, with an error in a change of substrate of 0.63 eV, against a bar of 0.40 and 1.31 for predicting no change", "least_change_taken_as_resolved": "0.65 eV"}, "hole barrier": {"bar": "missed, with an error in a change of substrate of 0.80 eV, against a bar of 0.40 and 1.71 for predicting no change", "least_change_taken_as_resolved": "0.8 eV"}}, "failed": {"a barrier's change between two metals on one substrate": "an error of 0.44 eV, against a bar of 0.40 and 0.38 for predicting no change", "work of separation": "an error in a change of 1.04 J/m², against a bar of 0.45 and 0.54 for predicting no change"}}, "known_limit": "Against measurements of liquid metals on crystals with a gap, this method's works of separation did worse than predicting no change. They are those of ideal, clean faces, and can be many times the measured ones, above all on diamond, SiC and nitrides. Our DFT code often warns that a k-mesh, which is shifted off Γ, lacks the crystal's symmetry. For 107 bulk crystals with that warning, the HSE06 gaps were within 0.1 eV of VASP's. Its effect on the slabs is untested.", "warnings": ["Nothing tests how far the two crystals would react in time, or whether this interface could be grown. Other faces, endings or oxygen contents can give very different values."], "substrate": {"formula": "Ga2Se3", "space_group": "Cc", "lattice_lengths_A": [6.68, 11.665, 6.658], "face": "(010)", "cells_in_the_ending": 1, "outer_planes_before_relaxing": "GaSe₂, Ga₂Se₂ at 2.0 Å", "on_the_relaxed_bare_face": "each element's outermost atom lies at a depth of 0.0 Å for Se and 0.6 Å for Ga", "hse06_gap_eV": 2.06, "r2scan_rvv10_gap_without_spin_orbit_coupling_eV": 1.6, "spin_orbit_coupling_included": true, "bare_ionisation_energy_eV": 5.81, "bare_electron_affinity_eV": 3.75}, "film": {"formula": "Co2MnSi", "space_group": "Fm-3m", "lattice_lengths_A": [5.573, 5.573, 5.573], "face": "(110)", "cells_in_the_ending": 1, "outer_planes_before_relaxing": "Co₂MnSi, Co₂MnSi at 2.0 Å", "on_the_relaxed_bare_face": "each element's outermost atom lies at a depth of 0.0 Å for Mn, 0.1 Å for Co and 0.2 Å for Si", "note": "The lattice lengths are the unstrained crystal's, and the bare levels the strained film's.", "bare_work_function_eV": 4.76}, "fit": "2 cells of Co₂MnSi(110) on 1 of Ga₂Se₃(010), with [1-12] along [001], in 42.1 Å² and 88 atoms; the film is strained by −1.4% and −2.8% in the plane and +2.3% along its normal", "values": {"electron_barrier_eV": 0.57, "hole_barrier_eV": 1.49, "work_of_separation_J_per_m2": 1.67, "shortest_distance_across_A": 2.36, "interface_dipole_eV": 0.45}, "standard_errors": {}, "definitions": {"electron_barrier_eV": "The substrate's conduction edge less the Fermi level.", "hole_barrier_eV": "The Fermi level less the substrate's valence edge.", "work_of_separation_J_per_m2": "The energy to part the interface into two relaxed slabs, with the film still strained.", "shortest_distance_across_A": "The shortest distance between an atom of the substrate and one of the film.", "interface_dipole_eV": "How far joining raises the film's levels against the substrate's, from where a common vacuum level puts them."}, "search": ["the learned potential PET-MAD, with D3's dispersion, relaxed 32 placings, and has a work of separation of 1.39 J/m² for this one", "Ga₂Se₃ ends, before relaxing and in one cell of its face, in GaSe₂, Ga₂Se₂ at 2.0 Å", "Co₂MnSi ends, before relaxing and in one cell of its face, in Co₂MnSi, Co₂MnSi at 2.0 Å", "the potential has no spin, and was given Ni in place of Co", "in the search, ferromagnetic Co₂MnSi kept its bulk's structure throughout"], "other_endings": [], "bonding": "shortest distance across 2.36 Å (Co–Se, the film's atom first); contacts within 1.17 times their covalent radii and 0.7 Å of both atoms' shortest: Co–Se 9.5 per nm² at 2.36–2.78 Å, Co–Ga 2.4 per nm² at 2.42 Å, Si–Ga 2.4 per nm² at 2.47 Å, Mn–Se 9.5 per nm² at 2.59–2.89 Å, Mn–Ga 2.4 per nm² at 2.61 Å", "structure": {"cell_A": [[6.658, 0.0, 0.0], [-2.142, 6.327, 0.0], [0.0, 0.0, 48.0]], "symbols": "Se Se Ga Se Ga Ga Se Ga Se Se Se Se Ga Se Ga Ga Se Ga Se Se Se Se Ga Se Ga Ga Se Ga Se Se Se Se Ga Se Ga Ga Se Ga Se Se Co Co Mn Si Co Co Mn Si Co Co Mn Si Co Co Mn Si Co Co Mn Si Co Co Mn Si Co Co Mn Si Co Co Mn Si Co Co Mn Si Co Co Mn Si Co Co Mn Si Co Co Mn Si", "substrate_atoms": 40, "positions_from_the_learned_potential_A": [[2.2, 5.34, 7.17], [0.12, 2.29, 7.32], [6.29, 0.07, 7.77], [3.29, 2.24, 9.15], [5.6, 2.98, 9.26], [1.28, 6.08, 9.24], [-1.08, 5.41, 9.44], [2.27, 3.16, 11.18], [2.35, 5.49, 11.25], [0.04, 2.11, 11.27], [3.37, 2.11, 13.11], [-0.95, 5.5, 13.13], [5.58, 3.17, 13.18], [2.21, 5.43, 14.99], [4.55, 6.13, 15.07], [2.3, 2.97, 15.14], [-0.05, 2.26, 15.22], [3.32, 0.0, 17.03], [3.45, 2.33, 17.08], [-1.03, 5.27, 17.1], [2.29, 5.27, 18.94], [0.12, 2.33, 18.96], [6.65, 0.0, 19.01], [3.28, 2.26, 20.83], [5.62, 2.97, 20.9], [1.22, 6.13, 20.97], [-1.12, 5.43, 21.05], [2.25, 3.17, 22.87], [2.38, 5.5, 22.91], [0.04, 2.11, 22.93], [3.36, 2.14, 24.82], [-0.89, 5.48, 24.82], [-1.06, 3.15, 24.84], [2.25, 5.55, 26.58], [-2.01, 6.11, 26.78], [2.24, 3.14, 26.73], [-0.02, 2.25, 26.92], [1.38, 6.18, 28.73], [3.45, 2.32, 28.65], [-0.98, 5.05, 28.81], [3.33, 3.82, 40.83], [1.13, 5.4, 40.83], [1.1, 3.02, 40.83], [-1.1, 4.61, 40.83], [-0.0, 3.82, 38.82], [2.2, 2.23, 38.82], [0.03, 6.19, 38.82], [2.23, 4.61, 38.82], [3.33, 3.82, 36.8], [1.13, 5.4, 36.8], [1.1, 3.02, 36.8], [-1.1, 4.61, 36.8], [-0.0, 3.82, 34.79], [2.2, 2.23, 34.79], [0.03, 6.19, 34.79], [2.23, 4.61, 34.79], [3.33, 3.82, 32.77], [1.13, 5.4, 32.77], [1.1, 3.02, 32.77], [-1.1, 4.61, 32.77], [-0.0, 3.82, 30.76], [2.2, 2.23, 30.76], [0.03, 6.19, 30.76], [2.23, 4.61, 30.76], [1.07, 0.65, 40.83], [5.53, 2.23, 40.83], [3.36, 6.19, 40.83], [3.3, 1.44, 40.83], [4.4, 0.65, 38.82], [4.46, 5.4, 38.82], [4.43, 3.02, 38.82], [-0.03, 1.44, 38.82], [1.07, 0.65, 36.8], [5.53, 2.23, 36.8], [3.36, 6.19, 36.8], [3.3, 1.44, 36.8], [4.4, 0.65, 34.79], [4.46, 5.4, 34.79], [4.43, 3.02, 34.79], [-0.03, 1.44, 34.79], [1.07, 0.65, 32.77], [5.53, 2.23, 32.77], [3.36, 6.19, 32.77], [3.3, 1.44, 32.77], [4.4, 0.65, 30.76], [4.46, 5.4, 30.76], [4.43, 3.02, 30.76], [-0.03, 1.44, 30.76]], "relaxed_positions_A": [[2.2, 5.34, 7.17], [0.12, 2.29, 7.32], [6.29, 0.07, 7.77], [3.29, 2.24, 9.15], [5.6, 2.98, 9.26], [1.28, 6.08, 9.24], [-1.08, 5.41, 9.44], [2.27, 3.16, 11.18], [2.35, 5.49, 11.25], [0.04, 2.11, 11.27], [3.37, 2.11, 13.11], [-0.95, 5.5, 13.13], [5.58, 3.17, 13.18], [2.21, 5.43, 14.99], [4.55, 6.13, 15.07], [2.3, 2.97, 15.14], [-0.05, 2.26, 15.22], [3.32, 0.0, 17.03], [3.45, 2.33, 17.08], [-1.03, 5.27, 17.1], [2.29, 5.27, 18.94], [0.12, 2.33, 18.96], [6.65, 0.0, 19.01], [3.28, 2.26, 20.83], [5.62, 2.97, 20.9], [1.22, 6.13, 20.97], [-1.12, 5.43, 21.05], [2.25, 3.17, 22.87], [2.38, 5.5, 22.91], [0.04, 2.11, 22.93], [3.34, 2.15, 24.8], [-0.84, 5.47, 24.79], [-1.07, 3.15, 24.86], [2.29, 5.57, 26.63], [-1.94, 6.09, 26.77], [2.22, 3.12, 26.77], [-0.06, 2.24, 26.9], [1.93, 6.19, 28.9], [3.28, 2.27, 28.77], [-1.02, 5.24, 28.91], [3.48, 4.31, 40.89], [1.28, 5.89, 40.89], [1.25, 3.51, 40.89], [-0.95, 5.1, 40.89], [0.15, 4.31, 38.88], [2.35, 2.72, 38.88], [0.18, 6.68, 38.88], [2.38, 5.1, 38.88], [3.48, 4.31, 36.86], [1.28, 5.89, 36.86], [1.25, 3.51, 36.86], [-0.95, 5.1, 36.86], [0.16, 4.31, 34.86], [2.35, 2.73, 34.85], [0.18, 6.68, 34.87], [2.38, 5.1, 34.86], [3.52, 4.28, 32.88], [1.26, 5.91, 32.86], [1.24, 3.52, 32.87], [-0.95, 5.1, 32.84], [0.19, 4.29, 30.87], [2.31, 2.76, 30.87], [0.14, 6.72, 30.73], [2.41, 5.06, 31.05], [1.22, 1.14, 40.89], [5.68, 2.72, 40.89], [3.51, 6.68, 40.89], [3.45, 1.93, 40.89], [4.55, 1.14, 38.88], [4.61, 5.89, 38.88], [4.58, 3.51, 38.88], [0.12, 1.93, 38.88], [1.22, 1.14, 36.86], [5.68, 2.72, 36.86], [3.51, 6.68, 36.86], [3.45, 1.93, 36.86], [4.55, 1.14, 34.86], [4.61, 5.89, 34.86], [4.58, 3.52, 34.88], [0.12, 1.94, 34.86], [1.24, 1.14, 32.86], [5.65, 2.75, 32.86], [3.52, 6.68, 32.89], [3.45, 1.94, 32.84], [4.6, 1.09, 30.92], [4.57, 5.92, 30.9], [4.59, 3.51, 30.63], [0.11, 1.95, 30.96]], "largest_force_eV_per_A": 0.05}, "run_times": ["structure search with the learned potential PET-MAD and D3 (88 atoms): 148 s on 16 vCPUs (Intel Xeon).", "r²SCAN+rVV10 potentials and edges of a bulk crystal in our DFT code (10 atoms): 39 s on 16 vCPUs (AMD EPYC).", "HSE06 band edges of a bulk crystal in our DFT code (10 atoms): 19 s on 16 vCPUs (AMD EPYC).", "r²SCAN+rVV10 relaxation of a slab in our DFT code, 4 runs (40 to 88 atoms): 37 to 3,732 s each on 16 vCPUs (AMD EPYC).", "r²SCAN+rVV10 single point of a slab in our DFT code (88 atoms): 342 s on 60 vCPUs (AMD EPYC).", "r²SCAN+rVV10 single point of a slab in our DFT code, 2 runs (40 to 48 atoms): 83 to 91 s each on 16 vCPUs (AMD EPYC)."]}